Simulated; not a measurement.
{"series": "Adsorption of pyridine on α-Al₂O₃(0001)", "what_changes": "how the surface is ended", "about": "These values are gathered from the members' own records, and the series may have further members that aren't given here. A pair of members is compared in the methods that have both. The methods disagree on it if two put it in opposite orders, each by more than any stated margin, and it's otherwise too close to tell if one is within that margin. Signs are counted likewise. A percentage is null where the mean size is within the margin. Agreement between methods doesn't show that they're right.", "quantities": [{"quantity": "adsorption energy, in eV", "methods_and_checks": ["Plane-wave PAW DFT, with one adsorbate in a periodic slab's cell. A learned potential proposed the poses, r²SCAN+rVV10 relaxed the best, and the other functionals took its lowest structure, which they relaxed again on metals and left as it was elsewhere, so another form may be lower in them. Each value is for the lowest structure found in which the adsorbate stays whole, counted from the clean slab and the free adsorbate, and is negative for binding. A member that reacted in every start, or in effect in its lowest structure, is missing. Reactions weren't searched for and no barrier was calculated, so a member with no remark on a lower product may be only metastable too. Members can also differ in their cell, as each one's coverage shows, and unlike surfaces in their slab's thickness and in how fully they're ended."], "members": [{"member": "bare α-Al₂O₃(0001)", "note": "0.7 per nm²; N bonded to the surface's Al at 1.95 Å", "r²SCAN+rVV10": -2.03, "rev-vdW-DF2": -1.88, "RPBE-D3": -1.82, "HSE06-D3": -2.13, "ωB97M-V": -2.03}, {"member": "chlorinated α-Al₂O₃(0001), with 5.1 terminal Cl and 5.1 bridging OH per nm²", "note": "0.7 per nm²; N bonded to the surface's Al at 2.02 Å; the search also met a lower product of a reaction, at -1.80 eV in r²SCAN+rVV10; its class is unchecked against measurements", "r²SCAN+rVV10": -1.15, "rev-vdW-DF2": -1.04, "RPBE-D3": -0.92, "HSE06-D3": -1.16, "ωB97M-V": -1.14}, {"member": "fluorinated α-Al₂O₃(0001), with 15.3 bridging F per nm²", "note": "0.7 per nm²; no bond to the surface; its class is unchecked against measurements", "r²SCAN+rVV10": -0.39, "rev-vdW-DF2": -0.33, "RPBE-D3": -0.36, "HSE06-D3": -0.45, "ωB97M-V": -0.42}, {"member": "fluorinated α-Al₂O₃(0001), with 5.1 terminal F and 5.1 bridging F per nm²", "note": "0.7 per nm²; N bonded to the surface's Al at 1.92 Å, with 1 Al–F bond of the slab opened; its class is unchecked against measurements", "r²SCAN+rVV10": -1.94, "rev-vdW-DF2": -1.72, "RPBE-D3": -1.62, "HSE06-D3": -1.9, "ωB97M-V": -1.93}, {"member": "hydroxylated α-Al₂O₃(0001), with 15.3 bridging OH per nm²", "note": "0.7 per nm²; hydrogen-bonded; its class is unchecked against measurements", "r²SCAN+rVV10": -0.63, "rev-vdW-DF2": -0.57, "RPBE-D3": -0.64, "HSE06-D3": -0.7, "ωB97M-V": -0.64}, {"member": "hydroxylated α-Al₂O₃(0001), with 5.1 terminal OH and 5.1 bridging OH per nm²", "note": "0.7 per nm²; N bonded to the surface's Al at 2.01 Å, with 1 O–H bond of the slab opened; its class is unchecked against measurements", "r²SCAN+rVV10": -1.43, "rev-vdW-DF2": -1.28, "RPBE-D3": -1.21, "HSE06-D3": -1.41, "ωB97M-V": -1.4}], "agreement": {"margin": 0.05, "all methods": {"on_each_member's_sign": {"agree": 6, "disagree": 0}, "on_each_pair's_order": {"agree": 15, "disagree": 0}}, "rev-vdW-DF2 against r²SCAN+rVV10": {"on_each_member's_sign": {"agree": 6, "disagree": 0}, "on_each_pair's_order": {"agree": 15, "disagree": 0}, "mean_difference": 0.125, "mean_absolute_difference_as_percent_of_the_mean_size": 9.9, "mean_absolute_difference_in_changes_between_members_as_percent_of_their_mean_size": 8.9}, "RPBE-D3 against r²SCAN+rVV10": {"on_each_member's_sign": {"agree": 6, "disagree": 0}, "on_each_pair's_order": {"agree": 15, "disagree": 0}, "mean_difference": 0.167, "mean_absolute_difference_as_percent_of_the_mean_size": 13.5, "mean_absolute_difference_in_changes_between_members_as_percent_of_their_mean_size": 18.2}, "HSE06-D3 against r²SCAN+rVV10": {"on_each_member's_sign": {"agree": 6, "disagree": 0}, "on_each_pair's_order": {"agree": 15, "disagree": 0}, "mean_difference": -0.03, "mean_absolute_difference_as_percent_of_the_mean_size": 4.0, "mean_absolute_difference_in_changes_between_members_as_percent_of_their_mean_size": 8.2}, "ωB97M-V against r²SCAN+rVV10": {"on_each_member's_sign": {"agree": 6, "disagree": 0}, "on_each_pair's_order": {"agree": 15, "disagree": 0}, "mean_difference": 0.00167, "mean_absolute_difference_as_percent_of_the_mean_size": 1.2, "mean_absolute_difference_in_changes_between_members_as_percent_of_their_mean_size": 3.0}}}]}